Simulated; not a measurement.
{"formula": "Ti6RhP2", "space_group": "P-62m", "property": "Bader charges", "method": {"name": "r²SCAN, with Bader's analysis of the density", "program": "our DFT code", "known_error": "In our tests on over 100 crystals, our DFT code's and VASP's mean charges of an element differed by 0.01 e in the median, and by about 0.3 e at most, in perchlorates, where our DFT code's match a calculation with all the electrons."}, "notes": ["A Bader charge is not an oxidation state: in a salt it's usually smaller, and in an alloy it also counts how the atoms share the space.", "Our own script averages the atoms' charges, and gives any maximum of the density on a bond between two like atoms of a non-metal or metalloid to those atoms.", "Electrons between the atoms, as in an electride, count as an atom's unless the density has a maximum there."], "values": {"mean_charges_e": {"Ti": 1.09, "Rh": -2.46, "P": -2.03}, "mean_basin_volumes_Å3": {"Ti": 11.5, "Rh": 24.1, "P": 22.0}}, "structure": {"cell": {"a": 6.904, "c": 3.324}, "sites": [["Ti", "3f", 0.4177, 0, 0], ["Ti", "3g", 0.7343, 0, 0.5], ["Rh", "1a", 0, 0, 0], ["P", "2d", "1/3", "2/3", 0.5]], "relaxed_in": "r²SCAN", "starting_structure": "a guess, made by putting other elements into a structure that a learned potential had relaxed, and scaling its cell"}, "ground_state": {"method": "r²SCAN", "program": "our DFT code", "energy_above_hull_meV_per_atom": 102, "magnetic_order": "none"}, "run_times": {"this_property": ["Our DFT code, r²SCAN single point with Bader charges (9 atoms, 735 k-points): 27 s on 4 vCPUs (AMD EPYC)."]}}